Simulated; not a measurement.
{"series": "Ordered monolayers: R = phenyl; Si(111), with one H on each top Si atom; 5.21 molecules per nm²", "what_changes": "the head", "about": "These values are gathered from the members' own records, and the series may have further members that aren't given here. A pair of members is compared in the methods that have both. The methods disagree on it if two put it in opposite orders, each by more than any stated margin, and it's otherwise too close to tell if one is within that margin. Signs are counted likewise. A percentage is null where the mean size is within the margin. Agreement between methods doesn't show that they're right.", "quantities": [{"quantity": "the energy of the equation, per molecule, in eV", "methods_and_checks": ["Plane-wave PAW DFT in VASP 6.6.1, at 0 K with no vibrations. rev-vdW-DF2 relaxed the structures, and r²SCAN+rVV10, optB88-vdW and BEEF-vdW are single points on those. These calculations missed our marks against measured monolayers, as their changes of work function are off by 69 to 87%, mostly too negative, and their energies are unchecked. A second, harder search of 55 random layers found a packing over 0.1 eV lower for 3 of them, by up to 0.3 eV (16%). It moved their changes of work function, which depend strongly on the packing, by about 0.14 eV (12%) on average, and by up to 1.6 eV."], "members": [{"member": "Si–H* + R–CH=CH₂ → Si–CH₂CH₂R*", "rev-vdW-DF2": -1.4, "r²SCAN+rVV10": -1.51, "optB88-vdW": -1.53, "BEEF-vdW": -0.86}, {"member": "Si–H* + R–C≡CH → Si–CH=CHR*", "rev-vdW-DF2": -2.3, "r²SCAN+rVV10": -2.42, "optB88-vdW": -2.44, "BEEF-vdW": -1.87}], "agreement": {"margin": 0.1, "all methods": {"on_each_member's_sign": {"agree": 2, "disagree": 0}, "on_each_pair's_order": {"agree": 1, "disagree": 0}}, "r²SCAN+rVV10 against rev-vdW-DF2": {"on_each_member's_sign": {"agree": 2, "disagree": 0}, "on_each_pair's_order": {"agree": 1, "disagree": 0}, "mean_difference": -0.115, "mean_absolute_difference_as_percent_of_the_mean_size": 6.2, "mean_absolute_difference_in_changes_between_members_as_percent_of_their_mean_size": 1.1}, "optB88-vdW against rev-vdW-DF2": {"on_each_member's_sign": {"agree": 2, "disagree": 0}, "on_each_pair's_order": {"agree": 1, "disagree": 0}, "mean_difference": -0.135, "mean_absolute_difference_as_percent_of_the_mean_size": 7.3, "mean_absolute_difference_in_changes_between_members_as_percent_of_their_mean_size": 1.1}, "BEEF-vdW against rev-vdW-DF2": {"on_each_member's_sign": {"agree": 2, "disagree": 0}, "on_each_pair's_order": {"agree": 1, "disagree": 0}, "mean_difference": 0.485, "mean_absolute_difference_as_percent_of_the_mean_size": 26.2, "mean_absolute_difference_in_changes_between_members_as_percent_of_their_mean_size": 12.2}}}, {"quantity": "the change of work function, in eV", "methods_and_checks": ["Plane-wave PAW DFT in VASP 6.6.1, at 0 K with no vibrations. rev-vdW-DF2 relaxed the structures, and r²SCAN+rVV10, optB88-vdW and BEEF-vdW are single points on those. These calculations missed our marks against measured monolayers, as their changes of work function are off by 69 to 87%, mostly too negative, and their energies are unchecked. A second, harder search of 55 random layers found a packing over 0.1 eV lower for 3 of them, by up to 0.3 eV (16%). It moved their changes of work function, which depend strongly on the packing, by about 0.14 eV (12%) on average, and by up to 1.6 eV."], "members": [{"member": "Si–H* + R–CH=CH₂ → Si–CH₂CH₂R*", "rev-vdW-DF2": -0.72, "r²SCAN+rVV10": -0.7, "optB88-vdW": -0.72, "BEEF-vdW": -0.73}, {"member": "Si–H* + R–C≡CH → Si–CH=CHR*", "rev-vdW-DF2": -1.15, "r²SCAN+rVV10": -1.18, "optB88-vdW": -1.15, "BEEF-vdW": -1.17}], "agreement": {"margin": 0.3, "all methods": {"on_each_member's_sign": {"agree": 2, "disagree": 0}, "on_each_pair's_order": {"agree": 1, "disagree": 0}}, "r²SCAN+rVV10 against rev-vdW-DF2": {"on_each_member's_sign": {"agree": 2, "disagree": 0}, "on_each_pair's_order": {"agree": 1, "disagree": 0}, "mean_difference": -0.005, "mean_absolute_difference_as_percent_of_the_mean_size": 2.7, "mean_absolute_difference_in_changes_between_members_as_percent_of_their_mean_size": 11.6}, "optB88-vdW against rev-vdW-DF2": {"on_each_member's_sign": {"agree": 2, "disagree": 0}, "on_each_pair's_order": {"agree": 1, "disagree": 0}, "mean_difference": 0.0, "mean_absolute_difference_as_percent_of_the_mean_size": 0.0, "mean_absolute_difference_in_changes_between_members_as_percent_of_their_mean_size": 0.0}, "BEEF-vdW against rev-vdW-DF2": {"on_each_member's_sign": {"agree": 2, "disagree": 0}, "on_each_pair's_order": {"agree": 1, "disagree": 0}, "mean_difference": -0.015, "mean_absolute_difference_as_percent_of_the_mean_size": 1.6, "mean_absolute_difference_in_changes_between_members_as_percent_of_their_mean_size": 2.3}}}]}